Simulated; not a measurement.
{"formula": "Fr3NbF8", "space_group": "I-42m", "property": "band gap", "method": {"name": "HSE06, without phonons or spin–orbit coupling, but for the values that name the coupling", "program": "dft", "known_error": "We have no test on such crystals, and in our tests on other compounds of early transition metals HSE06 was usually wider than the measured gap, mostly an edge of absorption, by 0.4 to 1.0 eV."}, "notes": ["The change that spin–orbit coupling makes to the gap is from HSE06 made self-consistent with it.", "Coordinates of k are in the reciprocal axes of the conventional cell.", "The remaining notes are on the crystal's structure and ground state.", "Nearly all the compounds of Fr from which the hull is built are copies of like elements' compounds, so a missing competing phase is likelier than usual."], "values": {"band_gap_eV": 6.11, "gap_type": "indirect, but nearly direct", "valence_top_at": "Γ", "conduction_bottom_at": "zone-boundary point k = (0, 0, 1)", "least_direct_gap_eV": 6.12, "least_direct_gap_at": "zone-boundary point k = (0, 0, 1)", "band_gap_with_spin_orbit_eV": 6.01, "gap_type_with_spin_orbit": "direct, or nearly so", "least_direct_gap_with_spin_orbit_eV": 6.01}, "structure": {"cell": {"a": 7.283, "c": 9.216}, "sites": [["Fr", "2a", 0, 0, 0], ["Fr", "4d", 0, 0.5, 0.25], ["Nb", "2b", 0, 0, 0.5], ["F", "8i", 0.1157, 0.1157, 0.3206], ["F", "8i", 0.1863, 0.1863, 0.5623]], "relaxed_in": "r²SCAN", "starting_structure": "a guess, made by putting other elements into another crystal's structure, with its cell estimated from like compounds, by learned potentials and a fit to DFT's volumes"}, "ground_state": {"method": "r²SCAN", "program": "dft", "energy_above_hull_meV_per_atom": 0, "band_gap_eV": 4.6, "band_gap_with_spin_orbit_eV": 4.57, "magnetic_order": "none"}, "run_times": {"this_property": ["HSE06 single point with band energies (12 atoms, 3×3×3 k-mesh, bands at 4 k-points): 17 s on 16 vCPUs (AMD EPYC).", "HSE06 single point (12 atoms, 16 k-points): 9 s on 16 vCPUs (AMD EPYC).", "HSE06+SOC single point (12 atoms, 16 k-points): 1.9 min on 32 vCPUs (AMD EPYC).", "Together these used 67 vCPU-minutes."]}}